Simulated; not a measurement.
{"series": "added HCl (4/3 for each (1×1) cell), on bare (-111) faces of the class: oxide", "what_changes": "the material, and with it the slab's cell and thickness", "about": "These values are gathered from the members' own records, and the series may have further members that aren't given here. A pair of members is compared in the methods that have both. The methods disagree on it if two put it in opposite orders, each by more than any stated margin, and it's otherwise too close to tell if one is within that margin. Signs are counted likewise. A percentage is null where the mean size is within the margin. Agreement between methods doesn't show that they're right.", "quantities": [{"quantity": "the mean energy of HCl(g) → HCl(surface, split or whole), in eV", "methods_and_checks": ["r²SCAN+rVV10, on the lowest structures that a search on learned potentials and DFT's relaxations found. A mean or a change counts from the starting surface. RPBE, rev-vdW-DF2 and HSE06 are single points on the r²SCAN+rVV10 structures and lattice, and of those only rev-vdW-DF2 has dispersion. The cell keeps the untreated lattice, so a modified layer can be strained. Energies have no zero-point, thermal or spin–orbit terms, and none is a barrier. These values haven't been checked against measurements."], "members": [{"member": "bare monoclinic HfO₂(-111), at 3.1 per nm²", "note": "Back bonds broken in the cell: 2. Added atoms that lie beneath a neighbour, other than H on N, O or a halogen: 0. Still whole: 0 of the 4 HCl. New bonds among the surface's own atoms: 1 Hf–O. Formed, and still on the surface: 1 H₂O (1 bonded to an atom of the surface).", "r²SCAN+rVV10": -2.03, "RPBE": -1.1, "rev-vdW-DF2": -1.76, "HSE06": -1.67}, {"member": "bare monoclinic ZrO₂(-111), at 3.0 per nm²", "note": "Back bonds broken in the cell: 2. Added atoms that lie beneath a neighbour, other than H on N, O or a halogen: 0. Still whole: 0 of the 4 HCl. New bonds among the surface's own atoms: 1 Zr–O. Formed, and still on the surface: 1 H₂O (1 bonded to an atom of the surface).", "r²SCAN+rVV10": -1.98, "RPBE": -1.06, "rev-vdW-DF2": -1.73, "HSE06": -1.63}], "agreement": {"margin": 0.03, "all methods": {"on_each_member's_sign": {"agree": 2, "disagree": 0}, "on_each_pair's_order": {"agree": 0, "disagree": 0, "too_close_to_tell": 1}}, "RPBE against r²SCAN+rVV10": {"on_each_member's_sign": {"agree": 2, "disagree": 0}, "on_each_pair's_order": {"agree": 1, "disagree": 0}, "mean_difference": 0.925, "mean_absolute_difference_as_percent_of_the_mean_size": 46.1, "mean_absolute_difference_in_changes_between_members_as_percent_of_their_mean_size": 20.0}, "rev-vdW-DF2 against r²SCAN+rVV10": {"on_each_member's_sign": {"agree": 2, "disagree": 0}, "on_each_pair's_order": {"agree": 0, "disagree": 0, "too_close_to_tell": 1}, "mean_difference": 0.26, "mean_absolute_difference_as_percent_of_the_mean_size": 13.0, "mean_absolute_difference_in_changes_between_members_as_percent_of_their_mean_size": 40.0}, "HSE06 against r²SCAN+rVV10": {"on_each_member's_sign": {"agree": 2, "disagree": 0}, "on_each_pair's_order": {"agree": 1, "disagree": 0}, "mean_difference": 0.355, "mean_absolute_difference_as_percent_of_the_mean_size": 17.7, "mean_absolute_difference_in_changes_between_members_as_percent_of_their_mean_size": 20.0}}}, {"quantity": "the rise of the vacuum level over the slab's inside, in eV", "methods_and_checks": ["r²SCAN+rVV10, on the lowest structures that a search on learned potentials and DFT's relaxations found. A mean or a change counts from the starting surface. RPBE, rev-vdW-DF2 and HSE06 are single points on the r²SCAN+rVV10 structures and lattice, and of those only rev-vdW-DF2 has dispersion. The cell keeps the untreated lattice, so a modified layer can be strained. Energies have no zero-point, thermal or spin–orbit terms, and none is a barrier. These values haven't been checked against measurements. A rebuilt layer's shift of levels depends on the structure that its search ended in, which all the methods share. In 76 such layers a second search moved it by a mean 22% (0.24 eV) in r²SCAN+rVV10, and by up to 2 eV, with a change of sign. It moved 78 plain overlayers' shifts by a mean 4%, and seven of those by 0.05 to 0.5 eV."], "members": [{"member": "bare monoclinic HfO₂(-111), at 3.1 per nm²", "r²SCAN+rVV10": 0.27, "RPBE": 0.33, "rev-vdW-DF2": 0.24, "HSE06": 0.29}, {"member": "bare monoclinic ZrO₂(-111), at 3.0 per nm²", "r²SCAN+rVV10": 0.36, "RPBE": 0.41, "rev-vdW-DF2": 0.32, "HSE06": 0.36}], "agreement": {"margin": 0.03, "all methods": {"on_each_member's_sign": {"agree": 2, "disagree": 0}, "on_each_pair's_order": {"agree": 1, "disagree": 0}}, "RPBE against r²SCAN+rVV10": {"on_each_member's_sign": {"agree": 2, "disagree": 0}, "on_each_pair's_order": {"agree": 1, "disagree": 0}, "mean_difference": 0.055, "mean_absolute_difference_as_percent_of_the_mean_size": 17.5, "mean_absolute_difference_in_changes_between_members_as_percent_of_their_mean_size": 11.1}, "rev-vdW-DF2 against r²SCAN+rVV10": {"on_each_member's_sign": {"agree": 2, "disagree": 0}, "on_each_pair's_order": {"agree": 1, "disagree": 0}, "mean_difference": -0.035, "mean_absolute_difference_as_percent_of_the_mean_size": 11.1, "mean_absolute_difference_in_changes_between_members_as_percent_of_their_mean_size": 11.1}, "HSE06 against r²SCAN+rVV10": {"on_each_member's_sign": {"agree": 2, "disagree": 0}, "on_each_pair's_order": {"agree": 1, "disagree": 0}, "mean_difference": 0.01, "mean_absolute_difference_as_percent_of_the_mean_size": 3.2, "mean_absolute_difference_in_changes_between_members_as_percent_of_their_mean_size": 22.2}}}]}